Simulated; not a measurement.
{"material": "Pm-3m ZrRu(100) on P4₂/nmc HfO₂(001)", "family": "metals on semiconductors and insulators", "design": {"substrate": "HfO2 P4_2/nmc", "film": "ZrRu", "fit": 1}, "method": "One abrupt interface between two stoichiometric slabs in vacuum, at 0 K, with the film strained to the substrate. Indices are on the axes of each space group's standard setting. Each crystal was relaxed beforehand in r²SCAN+rVV10 in VASP. The learned potential PET-MAD ranked its faces and endings, and with D3 chose the arrangement, and but for magnetic metals and some other magnets set the film's thinning and inner displacements and each slab's far face, which DFT holds as they are. r²SCAN+rVV10 in our DFT code (PAW, 480 eV, dipole correction) relaxed up to 6 Å on each side of the interface, and the same atoms of each slab alone, for up to three pairs of endings. The values are those of the pair with the highest work of separation less the cost of its two cuts, which is the potential's less what the bare slabs gain in DFT. Band edges are those of the unstrained bulk crystals in HSE06, plus any spin–orbit shift from r²SCAN in VASP, lined up by the atoms' potentials in each slab's middle, and followed to the interface along any field there.", "check_against_measurements": {"summary": "The barriers were compared with published measurements on 249 pairs, whatever face was measured and with a pair's two barriers related by its measured gap, and were 0.45 eV off for electrons and 0.53 for holes (root mean square), with the largest misses on wide gaps. Their differences between two substrates under one metal beat predicting none, though for electrons only narrowly without the gaps of over 5 eV, but those between two metals on one substrate didn't: they were 0.44 eV off against 0.38, though 70% of those measured at 0.2 eV or more had the right sign. The works were compared with those of 62 pairs, mostly from liquid drops on ceramics or glass and then raised by 28% (the median by which the solid metals' calculated surface energies exceed their liquids' measured surface tensions), and were 0.76 J/m² too high on average, most of all on nitrides, SiC and diamond, and their differences were worse than predicting none (1.04 against 0.54 J/m²). The dipole is unchecked. Where two metals' barriers were calculated to differ by 0.65 eV or more, the measured difference was typically a third of that, so a ranking of metals is the calculation's, and may not hold in real contacts. The 25 electron barriers that were calculated at 0.6 eV or less, with 1.5 eV or more for holes, were 0.5 eV too low on average. About a fifth of the library was added after this comparison: most of its magnets, ordered alloys and semimetals, every crystal of over 24 atoms, and those with Pr, Nd or a noble gas. Eleven electron barriers with those metals, seven of them Cr's, were then 0.77 eV off, or 0.43 without Cr on BN, which was 2.2 eV too low. Three more were stopped unfinished.", "properties": {"electron barrier": {"bar": "missed, with an error in a change of substrate of 0.63 eV, against a bar of 0.40 and 1.31 for predicting no change", "least_change_taken_as_resolved": "0.65 eV"}, "hole barrier": {"bar": "missed, with an error in a change of substrate of 0.80 eV, against a bar of 0.40 and 1.71 for predicting no change", "least_change_taken_as_resolved": "0.8 eV"}}, "failed": {"a barrier's change between two metals on one substrate": "an error of 0.44 eV, against a bar of 0.40 and 0.38 for predicting no change", "work of separation": "an error in a change of 1.04 J/m², against a bar of 0.45 and 0.54 for predicting no change"}}, "known_limit": "Against measurements of liquid metals on crystals with a gap, this method's works of separation did worse than predicting no change. They are those of ideal, clean faces, and can be many times the measured ones, above all on diamond, SiC and nitrides.", "warnings": ["Nothing tests how far the two crystals would react in time, or whether this interface could be grown. Other faces, endings or oxygen contents can give very different values."], "caution": "Some of these results are doubtful; see the notes after them.", "substrate": {"formula": "HfO2", "space_group": "P4_2/nmc", "lattice_lengths_A": [3.564, 3.564, 5.152], "face": "(001)", "cells_in_the_ending": 1, "outer_planes_before_relaxing": "O, Hf at 1.0 Å, O at 2.1 Å, O at 2.6 Å", "on_the_relaxed_bare_face": "each element's outermost atom lies at a depth of 0.0 Å for O and 0.9 Å for Hf", "hse06_gap_eV": 6.3, "r2scan_rvv10_gap_without_spin_orbit_coupling_eV": 5.16, "spin_orbit_coupling_included": true, "bare_ionisation_energy_eV": 9.05, "bare_electron_affinity_eV": 2.75}, "film": {"formula": "ZrRu", "space_group": "Pm-3m", "lattice_lengths_A": [3.254, 3.254, 3.254], "face": "(100)", "cells_in_the_ending": 1, "outer_planes_before_relaxing": "Zr, Ru at 1.6 Å", "on_the_relaxed_bare_face": "each element's outermost atom lies at a depth of 0.0 Å for Zr and 1.6 Å for Ru", "note": "The lattice lengths are the unstrained crystal's, and the bare levels the strained film's.", "bare_work_function_eV": 4.33}, "fit": "5 cells of ZrRu(100) on 4 of HfO₂(001), with [02-1] along [100], in 50.8 Å² and 124 atoms; the film is strained by −2.0% and −2.0% in the plane and +1.1% along its normal", "values": {"electron_barrier_eV": 1.05, "hole_barrier_eV": 5.26, "work_of_separation_J_per_m2": 2.42, "shortest_distance_across_A": 2.08, "interface_dipole_eV": 0.54}, "standard_errors": {}, "definitions": {"electron_barrier_eV": "The substrate's conduction edge less the Fermi level.", "hole_barrier_eV": "The Fermi level less the substrate's valence edge.", "work_of_separation_J_per_m2": "The energy to part the interface into two relaxed slabs, with the film still strained.", "shortest_distance_across_A": "The shortest distance between an atom of the substrate and one of the film.", "interface_dipole_eV": "How far joining raises the film's levels against the substrate's, from where a common vacuum level puts them."}, "search": ["the learned potential PET-MAD, with D3's dispersion, relaxed 32 placings of 2 pairs of endings, and has a work of separation of 2.63 J/m² for this one", "HfO₂ ends, before relaxing and in one cell of its face, in O, Hf at 1.0 Å, O at 2.1 Å, O at 2.6 Å", "ZrRu ends, before relaxing and in one cell of its face, in Zr, Ru at 1.6 Å"], "other_endings": ["in the same DFT with ZrRu ending in Ru, Zr at 1.6 Å, which ranks 0.60 J/m² behind: electron barrier 1.74 eV, hole barrier 4.56 eV, dipole −0.52 eV and work of separation 1.82 J/m², with a bare work function of 3.97 eV for ZrRu and Ru–O nearest across (its joined cell's furthest atom, of O, moved 0.89 Å)"], "bonding": "shortest distance across 2.08 Å (Zr–O, the film's atom first); contacts within 1.17 times their covalent radii and 0.7 Å of both atoms' shortest: Zr–O 13.8 per nm² at 2.08–2.34 Å", "structure": {"cell_A": [[7.128, 0.0, 0.0], [0.0, 7.128, 0.0], [0.0, 0.0, 44.8]], "symbols": "O Hf O O Hf O O Hf O O Hf O O Hf O O Hf O O Hf O O Hf O O Hf O O Hf O O Hf O O Hf O O Hf O O Hf O O Hf O O Hf O O Hf O O Hf O O Hf O O Hf O O Hf O O Hf O O Hf O O Hf O O Hf O O Hf O O Hf O O Hf O Ru Zr Ru Zr Ru Zr Ru Zr Ru Zr Ru Zr Ru Zr Ru Zr Ru Zr Ru Zr Ru Zr Ru Zr Ru Zr Ru Zr Ru Zr Ru Zr Ru Zr Ru Zr Ru Zr Ru Zr", "substrate_atoms": 84, "positions_from_the_learned_potential_A": [[1.76, 0.01, 7.07], [1.76, 1.79, 8.02], [7.11, 1.79, 8.95], [1.76, 0.01, 9.68], [7.1, 0.0, 10.65], [7.12, 1.78, 11.65], [1.78, 0.0, 12.25], [1.78, 1.78, 13.26], [0.0, 1.78, 14.3], [1.78, 0.0, 14.8], [0.0, 0.0, 15.84], [0.0, 1.78, 16.88], [1.78, 0.0, 17.38], [1.78, 1.78, 18.42], [0.01, 1.88, 19.53], [1.73, 0.02, 19.89], [0.06, 0.01, 21.06], [0.24, 1.88, 22.18], [1.96, 0.01, 22.37], [2.03, 1.79, 23.48], [1.35, 0.29, 24.8], [1.76, 3.57, 7.07], [1.76, 5.35, 8.02], [7.11, 5.36, 8.95], [1.76, 3.57, 9.68], [7.1, 3.56, 10.65], [7.12, 5.35, 11.65], [1.78, 3.56, 12.25], [1.78, 5.35, 13.26], [0.0, 5.35, 14.3], [1.78, 3.56, 14.8], [0.0, 3.56, 15.84], [0.0, 5.35, 16.88], [1.78, 3.56, 17.38], [1.78, 5.35, 18.42], [7.12, 5.34, 19.51], [1.83, 3.63, 20.09], [7.09, 3.59, 20.92], [0.21, 5.3, 22.08], [2.23, 3.7, 22.83], [1.8, 5.55, 23.61], [0.11, 5.18, 24.73], [5.32, 0.01, 7.07], [5.32, 1.79, 8.02], [3.54, 1.79, 8.95], [5.33, 0.01, 9.68], [3.54, 0.0, 10.65], [3.56, 1.78, 11.65], [5.35, 0.0, 12.25], [5.35, 1.78, 13.26], [3.56, 1.78, 14.3], [5.35, 0.0, 14.8], [3.56, 0.0, 15.84], [3.56, 1.78, 16.88], [5.35, 0.0, 17.38], [5.35, 1.78, 18.42], [3.56, 1.77, 19.5], [5.42, 0.09, 20.08], [3.51, 0.02, 20.85], [3.75, 1.75, 22.1], [5.85, 7.11, 22.91], [5.47, 1.8, 23.53], [3.77, 1.75, 24.75], [5.32, 3.57, 7.07], [5.32, 5.35, 8.02], [3.54, 5.36, 8.95], [5.33, 3.57, 9.68], [3.54, 3.56, 10.65], [3.56, 5.35, 11.65], [5.35, 3.56, 12.25], [5.35, 5.35, 13.26], [3.56, 5.35, 14.3], [5.35, 3.56, 14.8], [3.56, 3.56, 15.84], [3.56, 5.35, 16.88], [5.35, 3.56, 17.38], [5.35, 5.35, 18.42], [3.57, 5.44, 19.48], [5.31, 3.59, 19.95], [3.6, 3.64, 21.08], [3.96, 5.47, 21.97], [5.48, 3.55, 22.53], [5.42, 5.26, 23.58], [3.64, 5.59, 24.53], [3.06, 3.14, 37.73], [3.77, 5.28, 36.43], [3.06, 3.14, 34.68], [3.78, 5.29, 33.1], [3.06, 3.15, 31.44], [3.77, 5.29, 29.83], [3.04, 3.16, 28.17], [3.78, 5.28, 26.59], [4.49, 0.29, 37.73], [5.2, 2.43, 36.43], [4.49, 0.29, 34.68], [5.2, 2.44, 33.1], [4.49, 0.29, 31.44], [5.2, 2.43, 29.82], [4.5, 0.29, 28.14], [5.11, 2.35, 26.5], [0.21, 1.71, 37.73], [0.92, 3.85, 36.43], [0.21, 1.72, 34.68], [0.92, 3.86, 33.1], [0.21, 1.72, 31.44], [0.91, 3.86, 29.78], [0.21, 1.71, 28.14], [0.65, 3.78, 26.36], [1.63, 5.99, 37.73], [2.35, 1.0, 36.43], [1.64, 6.0, 34.68], [2.35, 1.01, 33.1], [1.63, 6.0, 31.43], [2.35, 1.01, 29.82], [1.62, 6.0, 28.11], [2.41, 1.13, 26.49], [5.91, 4.57, 37.73], [6.63, 6.71, 36.43], [5.91, 4.57, 34.68], [6.63, 6.71, 33.1], [5.91, 4.57, 31.44], [6.64, 6.71, 29.77], [5.92, 4.58, 28.13], [6.88, 6.8, 26.31]], "relaxed_positions_A": [[1.76, 0.01, 7.07], [1.76, 1.79, 8.02], [7.11, 1.79, 8.95], [1.76, 0.01, 9.68], [7.1, 0.0, 10.65], [7.12, 1.78, 11.65], [1.78, 0.0, 12.25], [1.78, 1.78, 13.26], [0.0, 1.78, 14.3], [1.78, 0.0, 14.8], [0.0, 0.0, 15.84], [0.0, 1.78, 16.88], [1.78, 0.0, 17.38], [1.78, 1.78, 18.42], [0.0, 1.84, 19.5], [1.72, -0.02, 19.87], [0.03, 0.08, 21.08], [0.14, 1.89, 22.17], [1.92, 0.09, 22.32], [2.03, 1.81, 23.51], [1.42, 0.23, 24.76], [1.76, 3.57, 7.07], [1.76, 5.35, 8.02], [7.11, 5.36, 8.95], [1.76, 3.57, 9.68], [7.1, 3.56, 10.65], [7.12, 5.35, 11.65], [1.78, 3.56, 12.25], [1.78, 5.35, 13.26], [0.0, 5.35, 14.3], [1.78, 3.56, 14.8], [0.0, 3.56, 15.84], [0.0, 5.35, 16.88], [1.78, 3.56, 17.38], [1.78, 5.35, 18.42], [7.12, 5.25, 19.43], [1.84, 3.56, 20.04], [7.11, 3.62, 20.97], [0.19, 5.36, 22.01], [2.08, 3.68, 22.72], [1.86, 5.58, 23.53], [0.2, 5.11, 24.65], [5.32, 0.01, 7.07], [5.32, 1.79, 8.02], [3.54, 1.79, 8.95], [5.33, 0.01, 9.68], [3.54, 0.0, 10.65], [3.56, 1.78, 11.65], [5.35, 0.0, 12.25], [5.35, 1.78, 13.26], [3.56, 1.78, 14.3], [5.35, 0.0, 14.8], [3.56, 0.0, 15.84], [3.56, 1.78, 16.88], [5.35, 0.0, 17.38], [5.35, 1.78, 18.42], [3.56, 1.71, 19.42], [5.41, 0.01, 20.01], [3.51, 0.04, 20.86], [3.73, 1.78, 22.04], [5.7, 7.12, 22.75], [5.44, 1.83, 23.5], [3.74, 1.78, 24.71], [5.32, 3.57, 7.07], [5.32, 5.35, 8.02], [3.54, 5.36, 8.95], [5.33, 3.57, 9.68], [3.54, 3.56, 10.65], [3.56, 5.35, 11.65], [5.35, 3.56, 12.25], [5.35, 5.35, 13.26], [3.56, 5.35, 14.3], [5.35, 3.56, 14.8], [3.56, 3.56, 15.84], [3.56, 5.35, 16.88], [5.35, 3.56, 17.38], [5.35, 5.35, 18.42], [3.56, 5.39, 19.45], [5.32, 3.56, 19.97], [3.59, 3.69, 21.11], [3.76, 5.5, 21.99], [5.42, 3.63, 22.56], [5.47, 5.34, 23.68], [3.59, 5.35, 24.52], [3.09, 3.11, 37.72], [3.81, 5.25, 36.42], [3.09, 3.11, 34.67], [3.81, 5.25, 33.1], [3.09, 3.12, 31.41], [3.81, 5.26, 29.81], [3.08, 3.14, 28.13], [3.9, 5.29, 26.58], [4.52, 0.26, 37.72], [5.23, 2.4, 36.42], [4.52, 0.26, 34.67], [5.23, 2.4, 33.1], [4.53, 0.26, 31.41], [5.23, 2.4, 29.81], [4.53, 0.25, 28.16], [5.13, 2.22, 26.51], [0.24, 1.68, 37.72], [0.95, 3.82, 36.42], [0.24, 1.69, 34.67], [0.96, 3.83, 33.1], [0.24, 1.69, 31.41], [0.96, 3.82, 29.74], [0.23, 1.68, 28.12], [0.63, 3.73, 26.31], [1.67, 5.96, 37.72], [2.38, 0.97, 36.42], [1.67, 5.96, 34.67], [2.38, 0.98, 33.1], [1.67, 5.97, 31.41], [2.38, 0.98, 29.79], [1.68, 5.95, 28.12], [2.38, 1.11, 26.49], [5.94, 4.53, 37.72], [6.66, 6.67, 36.42], [5.94, 4.54, 34.67], [6.66, 6.68, 33.1], [5.95, 4.54, 31.4], [6.68, 6.68, 29.74], [5.96, 4.53, 28.12], [6.93, 6.72, 26.25]], "largest_force_eV_per_A": 0.054}, "notes_on_the_results": {"warnings": ["The joined cell has rearranged, moving an atom of O in HfO₂ by 2.1 Å, and another search could end elsewhere."]}, "run_times": ["structure search with the learned potential PET-MAD and D3 (124 atoms): 309 s on 16 vCPUs (AMD EPYC).", "r²SCAN+rVV10 potentials and edges of a bulk crystal in our DFT code (6 atoms): 4 s on 16 vCPUs (AMD EPYC).", "HSE06 band edges of a bulk crystal in our DFT code (6 atoms): 7 s on 16 vCPUs (AMD EPYC).", "r²SCAN+rVV10 relaxation of a slab in our DFT code, 6 runs (40 to 124 atoms): 46 to 716 s each on 16 vCPUs (AMD EPYC, Intel Xeon).", "r²SCAN+rVV10 single point of a slab in our DFT code, 2 runs (124 atoms): 331 to 352 s each on 60 vCPUs (AMD EPYC, Intel Xeon).", "r²SCAN+rVV10 single point of a slab in our DFT code, 3 runs (40 to 84 atoms): 62 to 186 s each on 16 vCPUs (AMD EPYC)."]}